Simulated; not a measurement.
{"reaction": "PtCl2(CO)2 + SiCl3 → PtCl(CO)2 + SiCl4", "what": "Abstraction in the gas: SiCl3 takes Cl from Pt.", "about": "One reaction of two uncharged molecules in the gas. The first is a precursor for atomic layer or chemical vapour deposition, a fragment of one or the product of its earlier exchanges, and the other a co-reactant, etchant, by-product or radical that it may meet. Such reactions run where doses overlap, and are only analogues of those on a surface. The reaction was listed by rule, so the same pair may react faster in another way, and its molecules may never have been made. Each is taken as a monomer, though some, such as BH3 and many of Al's, dimerise. Formulas show which atoms are joined, and no multiple bonds.", "method": {"program": "PySCF 2.15.1, in Gaussian basis sets with density fitting. Elements beyond Kr have scalar-relativistic core potentials, and lighter ones no relativity.", "search": "The learned potential OrbMol-v2 searched each molecule's shapes, conformers and spins. It sought the path from random guesses with the bonds half made, and by drawing the free molecules together, and followed each saddle down on both sides. Isomers of one complex are taken to interconvert freely.", "structures": "The lowest few forms of each molecule and the lowest path's saddles were relaxed in ωB97X-D3(BJ), in def2-TZVP with def2-SVP on C and H. So were that path's intermediates, and the reactants' complex and the deepest one where the potential binds them by over 34 kJ/mol, in one whole spin. That functional also gave the harmonic vibrations (by finite differences), the dipoles, the Mayer bond orders and the Hirshfeld charges, whose free atoms are spherical, spin-restricted Hartree–Fock ones.", "energies": "Single points on those structures in def2-TZVPD, with no counterpoise correction. ωB97M-V is the main method, and each molecule has the spin that is lowest in it. Open shells are unrestricted, and so is a singlet saddle, pair's complex or molecule with a partly filled d shell, where ωB97X-D3(BJ) finds that lower. Those states were tested for stability only in that functional, from which the others start. The d⁰ molecules of Cr, Ru and Os were tested too, unless a doubt says otherwise, but are taken as open shells only where all four functionals prefer that by 8 kJ/mol or more, since exact exchange favours it. Other singlet molecules are restricted and untested. r²SCAN has no exact exchange, and usually puts barriers too low. Spin–orbit coupling is left out, but for the levels of free O, OH and halogen atoms, which are from separate first-order PBE0 runs in our DFT code.", "CCSD(T)": "On restricted Hartree–Fock orbitals with a frozen core, in def2-TZVPP, plus MP2's change on going to def2-QZVPP. It isn't extrapolated to a complete basis. Transition metals' outer s and p shells, and the d shells of Ga to Br and In to I, are correlated in these valence bases with no counterpoise correction, which overbinds their saddles and complexes (by up to 26 kJ/mol, or 39%, in a few tests in MP2).", "thermal_terms": "Ideal gases at 1 bar, of rigid rotors with unscaled harmonic vibrations, each in one conformer. The entropy of modes under about 100 cm⁻¹ is damped by Grimme's formula. All the methods share these terms.", "rates": "Transition-state theory from the free reactants over each saddle, with Eckart's tunnelling. That is in series with their meeting, as hard spheres 5 Å across, and with the products' parting, by detailed balance with such a meeting (or for a single product, with its falling apart at kT/h). They're forward rates, in the limit of high pressure, with any complex in a steady state. An error of 10 kJ/mol changes one eightfold at 300 °C. The shared entropies' error can be tenfold too, and isn't in the spread."}, "known_errors": ["Against measurements on small molecules, ωB97M-V missed three of our five marks. Its reaction enthalpies are off by 7 kJ/mol on average (8%) in 27 cases with no transition metal, which passed, and by 20 (24%) in 14 with one, which missed. Its 16 rates of abstraction are off threefold on average, which passed. Its 12 other rates are off twentyfold, and their changes between like cases by 106%, which missed. The worst are its only two of transition metals: Ti(NMe2)4 with NH3 is ten million times too slow, for no known reason, and Fe(CO)4 with H2, which changes spin, 20,000 times too fast. Its 20 activation energies are off by 7 kJ/mol (42%), which missed. In that order CCSD(T), which lacks that Ti case, is off by 6%, 16%, elevenfold, eightfold and 21%. Four more cases have no calculated rate. Nearly all the rates are of silanes and germanes, and none is of Mo, W, Ru, Rh or Ir, nor of an exchange between centres, a silylation, an addition to an oxo or a transfer of O.", "In 47 random cases with a rate, most of them small, a separate search from other random starts gave one over ten times higher in 1 (2%), by 300,000 times, and over ten times lower in 2.", "DFT refines only the potential's lowest saddle for a stage, unless that fails. "], "molecules": {"PtCl2(CO)2": {"spin": "singlet", "reacting_bonds": ["Pt–Cl 2.28 Å, order 0.81"], "charges_e": ["Pt +0.33"], "dipole_D": 5.68, "symmetry_number": 2}, "SiCl3": {"spin": "doublet", "dipole_D": 0.59, "symmetry_number": 3}, "PtCl(CO)2": {"spin": "doublet", "charges_e": ["Pt +0.23"], "dipole_D": 3.62, "symmetry_number": 1}, "SiCl4": {"spin": "singlet", "reacting_bonds": ["Si–Cl 2.02 Å, order 1.25"], "charges_e": ["Si +0.34"], "dipole_D": 0.01, "symmetry_number": 12}}, "reaction_enthalpy_at_298_K_kJ_mol": {"ωB97M-V": -144.3, "PW6B95-D3(BJ)": -131.0, "PBE0-D3(BJ)": -126.1, "r²SCAN-D4": -119.6, "CCSD(T)": -130.3, "range": "24.7 kJ/mol, 19% of their mean size", "signs": "agree"}, "of_which_zero_point_kJ_mol": -2.5, "reaction_entropy_at_298_K_J_mol_K": 3.2, "ωB97M-V_reaction_free_energy_at_1_bar_kJ_mol": {"100 °C": -145.4, "200 °C": -145.6, "300 °C": -145.8, "400 °C": -146.0}, "paths": [{"whole_spin": "doublet", "tries": 264, "path": "The lowest found. A lower one may exist.", "stages": [{"saddle_between": "the reactants' complex and the products' complex, by descents in DFT", "imaginary_mode_cm-1": "83i", "enthalpy_over_the_free_reactants_at_298_K_kJ_mol": {"ωB97M-V": -57.4, "PW6B95-D3(BJ)": -46.9, "PBE0-D3(BJ)": -39.2, "r²SCAN-D4": -29.8, "range": "27.6 kJ/mol, 64% of their mean size", "signs": "agree"}, "of_which_zero_point_kJ_mol": -0.7, "entropy_at_298_K_J_mol_K": -173.5, "parting": ["Pt–Cl 2.50 Å, order 0.49"], "forming": ["Si–Cl 2.46 Å, order 0.53"], "other_bonds_between_the_two": ["Pt–Si 2.38 Å, order 0.64"], "charge_on_the_first_reactants_atoms_e": 0.13, "spin_on_them": 0.88, "structure_Å": "Pt 0.00 0.00 0.00; C -0.45 -2.04 -0.26; O -0.83 -3.10 -0.35; C 1.09 0.28 -1.56; O 1.74 0.41 -2.47; Cl 1.77 0.87 1.53; Cl -1.53 -0.07 1.72; Cl 1.56 3.37 -0.52; Si 0.11 2.33 0.46; Cl -0.35 3.22 2.21; Cl -1.56 2.68 -0.72"}], "lowest_complexes_found": [{"what": "the reactants' complex", "enthalpy_over_the_free_reactants_at_298_K_kJ_mol": {"ωB97M-V": -81.6, "PW6B95-D3(BJ)": -67.7, "PBE0-D3(BJ)": -66.9, "r²SCAN-D4": -60.5, "range": "21.1 kJ/mol, 31% of their mean size", "signs": "agree"}, "entropy_at_298_K_J_mol_K": -167.6, "parting": ["Pt–Cl 2.45 Å, order 0.67"], "forming": ["Si–Cl 3.06 Å, order 0.13"], "other_bonds_between_the_two": ["Pt–Si 2.33 Å, order 0.82"], "charge_on_the_first_reactants_atoms_e": 0.1, "spin_on_them": 0.93}]}], "rates": {"°C": [100, 200, 300, 400], "log10_rate_constant_cm3_per_molecule_and_s": {"ωB97M-V": [-9.6, -9.7, -10.3, -10.9], "PW6B95-D3(BJ)": [-9.7, -10.4, -11.2, -11.7], "PBE0-D3(BJ)": [-10.2, -11.2, -11.8, -12.3], "r²SCAN-D4": [-11.4, -12.2, -12.7, -13.0], "range": [1.8, 2.5, 2.4, 2.1]}, "ωB97M-V_log10_chance_per_collision": [0.0, -0.1, -0.7, -1.4], "ωB97M-V_limited_at_300_°C_by": "a saddle", "ωB97M-V_tunnelling_factor_at_the_highest_saddle": [1.0, 1.0, 1.0, 1.0]}, "doubts": ["An open 5d shell has strong spin–orbit coupling, which is left out, and can move these energies by tens of kJ/mol.", "Some of these results are doubtful; see the notes after them."], "notes_on_the_results": {"doubts": ["Its highest saddle lies below the free reactants in electronic energy, where transition-state theory overstates the rate. No barrier was sought on the way into the complex before it."]}, "run_times": ["search over shapes, conformers and spins, with the learned potential OrbMol-v2, 4 runs (4 to 7 atoms): 10 to 25 s each on 4 vCPUs (AMD EPYC, Intel Xeon).", "ωB97X-D3(BJ) relaxations and vibrations, and single points in four functionals, in PySCF, 2 runs (6 to 7 atoms): 400 to 2,332 s each on 16 vCPUs (AMD EPYC).", "ωB97X-D3(BJ) relaxations and vibrations, and single points in four functionals, in PySCF (4 atoms): 217 s on 4 vCPUs (AMD EPYC).", "ωB97X-D3(BJ) relaxations and vibrations, and single points in four functionals, in PySCF (5 atoms): 105 s on 8 vCPUs (AMD EPYC).", "search for a reaction's path, with the learned potential OrbMol-v2, 2 runs (11 atoms): 186 to 423 s each on 16 vCPUs (AMD EPYC, Intel Xeon).", "ωB97X-D3(BJ) saddle search and vibrations, and single points in four functionals, in PySCF (11 atoms): 4,382 s on 16 vCPUs (AMD EPYC).", "ωB97X-D3(BJ) relaxation of a complex, its vibrations, and single points in four functionals, in PySCF (11 atoms): 2,759 s on 16 vCPUs (Intel Xeon).", "CCSD(T) in a triple-zeta basis, and MP2 in that and a quadruple-zeta one, in PySCF, 2 runs (6 to 7 atoms): 822 to 2,374 s each on 16 vCPUs (AMD EPYC).", "CCSD(T) in a triple-zeta basis, and MP2 in that and a quadruple-zeta one, in PySCF, 2 runs (4 to 5 atoms): 164 to 302 s each on 8 vCPUs (AMD EPYC)."]}